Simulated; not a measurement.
{"material": "Pnnm NiSb₂(110) on F-43m VFeSb(110)", "family": "metals on semiconductors and insulators", "design": {"substrate": "VFeSb", "film": "NiSb2", "fit": 1}, "method": "One abrupt interface between two stoichiometric slabs in vacuum, at 0 K, with the film strained to the substrate. Indices are on the axes of each space group's standard setting. Each crystal was relaxed beforehand in r²SCAN+rVV10 in VASP. The learned potential PET-MAD ranked its faces and endings, and with D3 chose the arrangement, and but for magnetic metals and some other magnets set the film's thinning and inner displacements and each slab's far face, which DFT holds as they are. r²SCAN+rVV10 in our DFT code (PAW, 480 eV, dipole correction) relaxed up to 6 Å on each side of the interface, and the same atoms of each slab alone, for up to three pairs of endings. The values are those of the pair with the highest work of separation less the cost of its two cuts, which is the potential's less what the bare slabs gain in DFT. Band edges are those of the unstrained bulk crystals in HSE06, plus any spin–orbit shift from r²SCAN in VASP, lined up by the atoms' potentials in each slab's middle, and followed to the interface along any field there.", "check_against_measurements": {"summary": "The barriers were compared with published measurements on 249 pairs, whatever face was measured and with a pair's two barriers related by its measured gap, and were 0.45 eV off for electrons and 0.53 for holes (root mean square), with the largest misses on wide gaps. Their differences between two substrates under one metal beat predicting none, though for electrons only narrowly without the gaps of over 5 eV, but those between two metals on one substrate didn't: they were 0.44 eV off against 0.38, though 70% of those measured at 0.2 eV or more had the right sign. The works were compared with those of 62 pairs, mostly from liquid drops on ceramics or glass and then raised by 28% (the median by which the solid metals' calculated surface energies exceed their liquids' measured surface tensions), and were 0.76 J/m² too high on average, most of all on nitrides, SiC and diamond, and their differences were worse than predicting none (1.04 against 0.54 J/m²). The dipole is unchecked. Where two metals' barriers were calculated to differ by 0.65 eV or more, the measured difference was typically a third of that, so a ranking of metals is the calculation's, and may not hold in real contacts. The 25 electron barriers that were calculated at 0.6 eV or less, with 1.5 eV or more for holes, were 0.5 eV too low on average. About a fifth of the library was added after this comparison: most of its magnets, ordered alloys and semimetals, every crystal of over 24 atoms, and those with Pr, Nd or a noble gas. Eleven electron barriers with those metals, seven of them Cr's, were then 0.77 eV off, or 0.43 without Cr on BN, which was 2.2 eV too low. Three more were stopped unfinished.", "properties": {"electron barrier": {"bar": "missed, with an error in a change of substrate of 0.63 eV, against a bar of 0.40 and 1.31 for predicting no change", "least_change_taken_as_resolved": "0.65 eV"}, "hole barrier": {"bar": "missed, with an error in a change of substrate of 0.80 eV, against a bar of 0.40 and 1.71 for predicting no change", "least_change_taken_as_resolved": "0.8 eV"}}, "failed": {"a barrier's change between two metals on one substrate": "an error of 0.44 eV, against a bar of 0.40 and 0.38 for predicting no change", "work of separation": "an error in a change of 1.04 J/m², against a bar of 0.45 and 0.54 for predicting no change"}}, "known_limit": "Against measurements of liquid metals on crystals with a gap, this method's works of separation did worse than predicting no change. They are those of ideal, clean faces, and can be many times the measured ones, above all on diamond, SiC and nitrides. Our DFT code often warns that a k-mesh, which is shifted off Γ, lacks the crystal's symmetry. For 107 bulk crystals with that warning, the HSE06 gaps were within 0.1 eV of VASP's. Its effect on the slabs is untested.", "warnings": ["Nothing tests how far the two crystals would react in time, or whether this interface could be grown. Other faces, endings or oxygen contents can give very different values."], "caution": "Some of these results are doubtful; see the notes after them.", "substrate": {"formula": "VFeSb", "space_group": "F-43m", "lattice_lengths_A": [5.738, 5.738, 5.738], "face": "(110)", "cells_in_the_ending": 1, "outer_planes_before_relaxing": "VFeSb, VFeSb at 2.0 Å", "on_the_relaxed_bare_face": "each element's outermost atom lies at a depth of 0.0 Å for Sb, 0.4 Å for Fe and 0.5 Å for V", "hse06_gap_eV": 1.44, "r2scan_rvv10_gap_without_spin_orbit_coupling_eV": 0.6, "spin_orbit_coupling_included": true, "bare_ionisation_energy_eV": 4.92, "bare_electron_affinity_eV": 3.48}, "film": {"formula": "NiSb2", "space_group": "Pnnm", "lattice_lengths_A": [5.172, 6.294, 3.848], "face": "(110)", "cells_in_the_ending": 1, "outer_planes_before_relaxing": "Sb, Ni₂ at 0.6 Å, Sb at 1.1 Å, Sb at 2.2 Å", "on_the_relaxed_bare_face": "each element's outermost atom lies at a depth of 0.0 Å for Sb and 0.6 Å for Ni", "note": "The lattice lengths are the unstrained crystal's, and the bare levels the strained film's.", "bare_work_function_eV": 4.71}, "fit": "3 cells of NiSb₂(110) on 4 of VFeSb(110), with [1-10] along [1-10], in 93.1 Å² and 186 atoms; the film is strained by −0.4% and −0.6% in the plane and +0.4% along its normal", "values": {"electron_barrier_eV": 0.63, "hole_barrier_eV": 0.82, "work_of_separation_J_per_m2": 2.24, "shortest_distance_across_A": 2.49, "interface_dipole_eV": 0.61}, "standard_errors": {}, "definitions": {"electron_barrier_eV": "The substrate's conduction edge less the Fermi level.", "hole_barrier_eV": "The Fermi level less the substrate's valence edge.", "work_of_separation_J_per_m2": "The energy to part the interface into two relaxed slabs, with the film still strained.", "shortest_distance_across_A": "The shortest distance between an atom of the substrate and one of the film.", "interface_dipole_eV": "How far joining raises the film's levels against the substrate's, from where a common vacuum level puts them."}, "search": ["the learned potential PET-MAD, with D3's dispersion, relaxed 30 placings of 3 pairs of endings, and has a work of separation of 2.38 J/m² for this one", "VFeSb ends, before relaxing and in one cell of its face, in VFeSb, VFeSb at 2.0 Å", "NiSb₂ ends, before relaxing and in one cell of its face, in Sb, Ni₂ at 0.6 Å, Sb at 1.1 Å, Sb at 2.2 Å"], "other_endings": ["in the same DFT with NiSb₂ ending in Sb, Sb at 0.6 Å, Sb at 1.8 Å, Ni₂ at 2.3 Å, which ranks 0.29 J/m² behind: electron barrier 0.62 eV, hole barrier 0.82 eV, dipole +0.51 eV and work of separation 1.94 J/m², with a bare work function of 4.61 eV for NiSb₂ and Sb–Fe nearest across (its joined cell's furthest atom, of Sb, moved 1.11 Å; less sure, for a field in a slab, states deep in a bare slab's gap and a rearranged bare slab)", "in the same DFT with NiSb₂ ending in Sb, Sb at 1.1 Å, Ni₂ at 1.7 Å, Sb at 2.2 Å, which ranks 0.33 J/m² behind: electron barrier 0.60 eV, hole barrier 0.85 eV, dipole +0.56 eV and work of separation 1.85 J/m², with a bare work function of 4.64 eV for NiSb₂ and Sb–Fe nearest across (its joined cell's furthest atom, of Sb, moved 1.06 Å; less sure, for a field in a slab and states deep in a bare slab's gap)"], "bonding": "shortest distance across 2.49 Å (Ni–Sb, the film's atom first); contacts within 1.17 times their covalent radii and 0.7 Å of both atoms' shortest: Ni–Sb 4.3 per nm² at 2.49–2.60 Å, Sb–Fe 4.3 per nm² at 2.51–2.64 Å, Ni–V 5.4 per nm² at 2.55–2.84 Å, Sb–V 5.4 per nm² at 2.63–3.19 Å, Sb–Sb 2.1 per nm² at 2.85–2.89 Å, Ni–Fe 5.4 per nm² at 2.87–2.99 Å", "structure": {"cell_A": [[8.115, 0.0, 0.0], [0.0, 11.477, 0.0], [0.0, 0.0, 46.08]], "symbols": "V Fe Sb V Fe Sb V Fe Sb V Fe Sb V Fe Sb V Fe Sb V Fe Sb V Fe Sb V Fe Sb V Fe Sb V Fe Sb V Fe Sb V Fe Sb V Fe Sb V Fe Sb V Fe Sb V Fe Sb V Fe Sb V Fe Sb V Fe Sb V Fe Sb V Fe Sb V Fe Sb V Fe Sb V Fe Sb V Fe Sb V Fe Sb V Fe Sb V Fe Sb V Fe Sb V Fe Sb V Fe Sb V Fe Sb V Fe Sb V Fe Sb V Fe Sb V Fe Sb V Fe Sb V Fe Sb V Fe Sb V Fe Sb V Fe Sb V Fe Sb V Fe Sb Sb Sb Sb Ni Ni Sb Sb Sb Sb Ni Ni Sb Sb Sb Sb Ni Ni Sb Sb Sb Sb Ni Ni Sb Sb Sb Sb Ni Ni Sb Sb Sb Sb Ni Ni Sb Sb Sb Sb Ni Ni Sb Sb Sb Sb Ni Ni Sb Sb Sb Sb Ni Ni Sb", "substrate_atoms": 132, "positions_from_the_learned_potential_A": [[8.11, 11.33, 6.96], [2.03, 4.2, 6.96], [8.11, 2.68, 6.54], [2.03, 2.85, 8.66], [8.11, 1.35, 8.74], [2.03, 11.45, 8.88], [0.0, 11.43, 10.86], [2.03, 4.27, 10.88], [8.11, 2.83, 10.76], [2.03, 2.87, 12.84], [0.0, 1.43, 12.84], [2.03, 0.0, 12.84], [0.0, 0.0, 14.87], [2.03, 4.3, 14.87], [0.0, 2.87, 14.87], [2.03, 2.87, 16.9], [0.0, 1.43, 16.9], [2.03, 0.0, 16.9], [0.0, 0.0, 18.93], [2.03, 4.3, 18.93], [0.0, 2.87, 18.93], [2.03, 2.87, 20.95], [0.0, 1.43, 20.95], [2.03, 0.0, 20.95], [8.09, 0.02, 22.99], [2.01, 4.3, 22.99], [8.1, 2.87, 22.96], [1.9, 2.9, 25.01], [8.07, 1.48, 25.03], [1.94, 0.02, 25.0], [0.04, 11.41, 27.23], [1.84, 4.47, 27.04], [8.06, 2.83, 27.15], [8.11, 5.59, 6.96], [2.03, 9.94, 6.96], [8.11, 8.42, 6.54], [2.03, 8.59, 8.66], [8.11, 7.09, 8.74], [2.03, 5.71, 8.88], [0.0, 5.7, 10.86], [2.03, 10.01, 10.88], [8.11, 8.56, 10.76], [2.03, 8.61, 12.84], [0.0, 7.17, 12.84], [2.03, 5.74, 12.84], [0.0, 5.74, 14.87], [2.03, 10.04, 14.87], [0.0, 8.61, 14.87], [2.03, 8.61, 16.9], [0.0, 7.17, 16.9], [2.03, 5.74, 16.9], [0.0, 5.74, 18.93], [2.03, 10.04, 18.93], [0.0, 8.61, 18.93], [2.03, 8.61, 20.95], [0.0, 7.17, 20.95], [2.03, 5.74, 20.95], [0.03, 5.76, 22.95], [2.04, 10.05, 22.98], [0.02, 8.64, 22.93], [2.03, 8.63, 24.99], [8.11, 7.19, 24.9], [2.04, 5.77, 25.0], [8.03, 5.62, 26.96], [2.03, 9.98, 26.95], [0.01, 8.42, 27.05], [4.06, 11.33, 6.96], [6.09, 4.2, 6.96], [4.06, 2.68, 6.54], [6.09, 2.85, 8.66], [4.06, 1.35, 8.74], [6.08, 11.45, 8.88], [4.06, 11.43, 10.86], [6.08, 4.27, 10.88], [4.06, 2.83, 10.76], [6.09, 2.87, 12.84], [4.06, 1.43, 12.84], [6.09, 0.0, 12.84], [4.06, 0.0, 14.87], [6.09, 4.3, 14.87], [4.06, 2.87, 14.87], [6.09, 2.87, 16.9], [4.06, 1.43, 16.9], [6.09, 0.0, 16.9], [4.06, 0.0, 18.93], [6.09, 4.3, 18.93], [4.06, 2.87, 18.93], [6.09, 2.87, 20.95], [4.06, 1.43, 20.95], [6.09, 0.0, 20.95], [4.07, 0.0, 23.03], [6.07, 4.26, 22.92], [4.03, 2.85, 23.0], [6.12, 2.84, 25.0], [4.04, 1.35, 25.0], [6.11, 11.44, 25.15], [3.9, 11.38, 26.97], [6.02, 4.37, 26.94], [3.97, 3.01, 26.8], [4.06, 5.59, 6.96], [6.09, 9.94, 6.96], [4.06, 8.42, 6.54], [6.09, 8.59, 8.66], [4.06, 7.09, 8.74], [6.08, 5.71, 8.88], [4.06, 5.7, 10.86], [6.08, 10.01, 10.88], [4.06, 8.56, 10.76], [6.09, 8.61, 12.84], [4.06, 7.17, 12.84], [6.09, 5.74, 12.84], [4.06, 5.74, 14.87], [6.09, 10.04, 14.87], [4.06, 8.61, 14.87], [6.09, 8.61, 16.9], [4.06, 7.17, 16.9], [6.09, 5.74, 16.9], [4.06, 5.74, 18.93], [6.09, 10.04, 18.93], [4.06, 8.61, 18.93], [6.09, 8.61, 20.95], [4.06, 7.17, 20.95], [6.09, 5.74, 20.95], [4.05, 5.73, 22.96], [6.11, 10.06, 23.03], [4.07, 8.63, 22.97], [6.19, 8.6, 24.96], [4.11, 7.14, 24.93], [6.13, 5.72, 24.89], [4.24, 5.8, 26.93], [6.29, 10.22, 27.36], [4.25, 8.58, 26.91], [1.98, 11.26, 39.54], [7.19, 11.27, 38.92], [4.49, 1.7, 38.04], [2.94, 11.26, 37.23], [6.97, 1.7, 37.21], [1.34, 1.7, 36.8], [6.71, 11.26, 35.61], [3.94, 11.26, 34.97], [1.25, 1.7, 33.85], [7.76, 11.27, 33.28], [3.73, 1.72, 33.3], [6.19, 1.71, 32.68], [3.5, 11.29, 31.69], [0.65, 11.29, 30.98], [6.12, 1.68, 29.78], [4.63, 11.23, 29.39], [0.4, 1.6, 29.29], [2.86, 1.49, 28.94], [1.98, 3.6, 39.54], [7.19, 3.61, 38.92], [4.49, 5.52, 38.04], [2.94, 3.61, 37.23], [6.97, 5.53, 37.21], [1.34, 5.53, 36.8], [6.71, 3.61, 35.61], [3.94, 3.61, 34.97], [1.25, 5.53, 33.85], [7.76, 3.62, 33.27], [3.73, 5.51, 33.27], [6.19, 5.52, 32.55], [3.47, 3.61, 31.58], [0.63, 3.56, 30.97], [6.15, 5.57, 29.24], [4.53, 3.58, 29.25], [0.48, 5.5, 29.38], [2.82, 5.53, 29.11], [1.98, 7.43, 39.54], [7.19, 7.44, 38.92], [4.49, 9.35, 38.04], [2.94, 7.44, 37.23], [6.97, 9.35, 37.21], [1.34, 9.35, 36.8], [6.71, 7.44, 35.61], [3.94, 7.44, 34.97], [1.25, 9.35, 33.85], [7.76, 7.43, 33.25], [3.72, 9.35, 33.29], [6.18, 9.35, 32.73], [3.47, 7.43, 31.64], [0.62, 7.46, 30.92], [6.09, 9.27, 29.8], [4.43, 7.44, 29.22], [0.38, 9.48, 29.28], [2.83, 9.47, 29.26]], "relaxed_positions_A": [[8.11, 11.33, 6.96], [2.03, 4.2, 6.96], [8.11, 2.68, 6.54], [2.03, 2.85, 8.66], [8.11, 1.35, 8.74], [2.03, 11.45, 8.88], [0.0, 11.43, 10.86], [2.03, 4.27, 10.88], [8.11, 2.83, 10.76], [2.03, 2.87, 12.84], [0.0, 1.43, 12.84], [2.03, 0.0, 12.84], [0.0, 0.0, 14.87], [2.03, 4.3, 14.87], [0.0, 2.87, 14.87], [2.03, 2.87, 16.9], [0.0, 1.43, 16.9], [2.03, 0.0, 16.9], [0.0, 0.0, 18.93], [2.03, 4.3, 18.93], [0.0, 2.87, 18.93], [2.03, 2.87, 20.95], [0.0, 1.43, 20.95], [2.03, 0.0, 20.95], [8.09, 0.02, 23.0], [2.01, 4.31, 22.99], [8.1, 2.87, 22.97], [1.92, 2.92, 25.03], [8.09, 1.49, 25.06], [1.98, 0.04, 25.0], [0.08, 11.44, 27.23], [1.85, 4.5, 27.01], [8.08, 2.84, 27.17], [8.11, 5.59, 6.96], [2.03, 9.94, 6.96], [8.11, 8.42, 6.54], [2.03, 8.59, 8.66], [8.11, 7.09, 8.74], [2.03, 5.71, 8.88], [0.0, 5.7, 10.86], [2.03, 10.01, 10.88], [8.11, 8.56, 10.76], [2.03, 8.61, 12.84], [0.0, 7.17, 12.84], [2.03, 5.74, 12.84], [0.0, 5.74, 14.87], [2.03, 10.04, 14.87], [0.0, 8.61, 14.87], [2.03, 8.61, 16.9], [0.0, 7.17, 16.9], [2.03, 5.74, 16.9], [0.0, 5.74, 18.93], [2.03, 10.04, 18.93], [0.0, 8.61, 18.93], [2.03, 8.61, 20.95], [0.0, 7.17, 20.95], [2.03, 5.74, 20.95], [0.02, 5.75, 22.95], [2.04, 10.06, 23.0], [0.03, 8.64, 22.94], [2.04, 8.65, 25.02], [8.11, 7.2, 24.94], [2.05, 5.81, 24.97], [8.06, 5.62, 26.93], [2.04, 10.05, 26.99], [0.04, 8.44, 27.06], [4.06, 11.33, 6.96], [6.09, 4.2, 6.96], [4.06, 2.68, 6.54], [6.09, 2.85, 8.66], [4.06, 1.35, 8.74], [6.08, 11.45, 8.88], [4.06, 11.43, 10.86], [6.08, 4.27, 10.88], [4.06, 2.83, 10.76], [6.09, 2.87, 12.84], [4.06, 1.43, 12.84], [6.09, 0.0, 12.84], [4.06, 0.0, 14.87], [6.09, 4.3, 14.87], [4.06, 2.87, 14.87], [6.09, 2.87, 16.9], [4.06, 1.43, 16.9], [6.09, 0.0, 16.9], [4.06, 0.0, 18.93], [6.09, 4.3, 18.93], [4.06, 2.87, 18.93], [6.09, 2.87, 20.95], [4.06, 1.43, 20.95], [6.09, 0.0, 20.95], [4.08, 0.01, 23.03], [6.08, 4.28, 22.94], [4.04, 2.86, 23.0], [6.11, 2.83, 25.03], [4.07, 1.38, 25.0], [6.12, 11.45, 25.16], [3.93, 11.4, 27.01], [6.04, 4.37, 26.95], [3.97, 3.0, 26.83], [4.06, 5.59, 6.96], [6.09, 9.94, 6.96], [4.06, 8.42, 6.54], [6.09, 8.59, 8.66], [4.06, 7.09, 8.74], [6.08, 5.71, 8.88], [4.06, 5.7, 10.86], [6.08, 10.01, 10.88], [4.06, 8.56, 10.76], [6.09, 8.61, 12.84], [4.06, 7.17, 12.84], [6.09, 5.74, 12.84], [4.06, 5.74, 14.87], [6.09, 10.04, 14.87], [4.06, 8.61, 14.87], [6.09, 8.61, 16.9], [4.06, 7.17, 16.9], [6.09, 5.74, 16.9], [4.06, 5.74, 18.93], [6.09, 10.04, 18.93], [4.06, 8.61, 18.93], [6.09, 8.61, 20.95], [4.06, 7.17, 20.95], [6.09, 5.74, 20.95], [4.06, 5.74, 22.95], [6.12, 10.07, 23.04], [4.07, 8.63, 22.97], [6.19, 8.61, 24.99], [4.11, 7.18, 24.98], [6.11, 5.74, 24.9], [4.21, 5.79, 26.94], [6.3, 10.2, 27.38], [4.25, 8.6, 26.95], [1.91, 11.26, 39.59], [7.11, 11.27, 38.96], [4.41, 1.7, 38.08], [2.86, 11.26, 37.27], [6.9, 1.7, 37.26], [1.27, 1.7, 36.84], [6.63, 11.27, 35.65], [3.87, 11.27, 35.02], [1.18, 1.7, 33.89], [7.69, 11.27, 33.34], [3.65, 1.73, 33.34], [6.12, 1.72, 32.76], [3.46, 11.28, 31.74], [0.6, 11.3, 31.05], [6.11, 1.69, 29.8], [4.63, 11.23, 29.48], [0.39, 1.57, 29.3], [2.86, 1.46, 28.96], [1.91, 3.61, 39.59], [7.11, 3.62, 38.96], [4.41, 5.52, 38.08], [2.86, 3.61, 37.27], [6.9, 5.53, 37.26], [1.27, 5.53, 36.84], [6.63, 3.62, 35.65], [3.87, 3.61, 35.02], [1.18, 5.53, 33.89], [7.7, 3.62, 33.33], [3.65, 5.51, 33.33], [6.12, 5.51, 32.69], [3.42, 3.63, 31.62], [0.57, 3.57, 31.0], [6.11, 5.56, 29.22], [4.5, 3.59, 29.31], [0.43, 5.54, 29.43], [2.78, 5.52, 29.13], [1.91, 7.43, 39.59], [7.11, 7.44, 38.96], [4.41, 9.35, 38.08], [2.86, 7.44, 37.27], [6.9, 9.35, 37.26], [1.27, 9.35, 36.84], [6.63, 7.44, 35.65], [3.87, 7.44, 35.02], [1.18, 9.35, 33.89], [7.7, 7.44, 33.31], [3.65, 9.34, 33.33], [6.11, 9.34, 32.81], [3.39, 7.41, 31.69], [0.56, 7.49, 30.98], [6.07, 9.26, 29.84], [4.39, 7.43, 29.26], [0.36, 9.55, 29.27], [2.82, 9.47, 29.3]], "largest_force_eV_per_A": 0.046}, "notes_on_the_results": {"warnings": ["The slab of VFeSb carries a field, by which its levels are put 0.22 eV lower at the interface than in its middle. The values are less sure for that.", "Alone, the slab of VFeSb has states deep in its gap, as a face that isn't fully reconstructed does. Its bare levels, the dipole and the work may therefore be far from a real surface's, and so may the line-up where the crystals hardly bond."]}, "run_times": ["structure search with the learned potential PET-MAD and D3 (186 atoms): 433 s on 16 vCPUs (AMD EPYC).", "r²SCAN+rVV10 potentials and edges of a bulk crystal in our DFT code (3 atoms): 7 s on 16 vCPUs (Intel Xeon).", "HSE06 band edges of a bulk crystal in our DFT code (3 atoms): 13 s on 16 vCPUs (AMD EPYC).", "r²SCAN+rVV10 relaxation of a slab in our DFT code, 7 runs (54 to 186 atoms): 68 to 781 s each on 16 vCPUs (AMD EPYC).", "r²SCAN+rVV10 single point of a slab in our DFT code, 3 runs (186 atoms): 312 to 367 s each on 60 vCPUs (AMD EPYC, Intel Xeon).", "r²SCAN+rVV10 single point of a slab in our DFT code, 4 runs (54 to 132 atoms): 66 to 337 s each on 16 vCPUs (AMD EPYC)."]}